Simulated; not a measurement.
{"material": "amorphous Si₆₂Ta₃₈ oxide", "family": "silicate, aluminate and oxynitride glasses", "design": {"Al": 0, "Mg": 0, "Sr": 0, "La": 0, "Y": 0, "Sc": 0, "Ta": 38, "Ti": 0, "nitrogen": 0}, "nominal_atomic_percent": {"Si": 19.44, "Ta": 11.91, "O": 68.65}, "method": "One small cell of this glass, which a learned potential quenched from the melt. r²SCAN in the DFT code relaxed the atoms without spin, in a cell whose volume the potential had set, and HSE06 was run on the result. A gap lies between a cell's highest filled and lowest empty levels at Γ, so tail and defect states count. The formation energy is from the elements' crystals and O₂ and N₂ molecules, with no correction. The quench is many orders of magnitude faster than any real melt's, and the glass has no hydrogen or pores, so a deposited film may be denser or lighter. This composition may crystallise or unmix when it is really melted.", "check_against_measurements": "None of these values has been checked against measurements.", "atoms_in_the_cell": {"O": 57, "Si": 16, "Ta": 10}, "shows_crystalline_order": false, "formation_energy_ev_per_atom": -2.931, "r2scan_gap_ev": 4.208, "hse06_gap_ev": 5.339, "relaxation": {"converged": true, "steps": 8, "energy_change_ev": -0.256, "largest_force_left_ev_per_angstrom": 0.039}, "structure_from_the_learned_potential": {"cubic_cell_side_angstrom": 10.936, "positions_angstrom": {"O": [[3.222, 2.178, 0.043], [5.171, 5.316, 8.167], [2.402, 9.563, 4.307], [8.56, 8.513, 3.244], [0.768, 6.53, 10.807], [4.971, 2.527, 4.481], [6.281, 5.44, 3.193], [1.822, 6.197, 4.225], [1.585, 10.244, 6.721], [8.138, 0.403, 0.662], [9.335, 8.145, 5.77], [10.705, 7.838, 1.963], [0.293, 9.214, 10.694], [9.851, 1.23, 2.9], [8.138, 1.603, 7.935], [3.961, 7.038, 3.214], [0.857, 0.684, 4.621], [2.478, 8.853, 8.776], [8.563, 4.35, 4.961], [9.285, 10.546, 4.815], [2.056, 7.68, 6.421], [4.54, 8.166, 5.491], [2.626, 4.82, 6.25], [1.267, 4.075, 10.887], [5.993, 0.854, 6.372], [10.803, 2.443, 8.958], [6.573, 6.941, 6.511], [6.601, 7.384, 9.643], [6.477, 0.214, 9.496], [3.207, 5.732, 0.729], [2.624, 5.552, 9.107], [5.808, 6.852, 1.016], [9.068, 5.985, 2.612], [3.388, 0.816, 5.613], [2.478, 3.007, 8.597], [1.618, 0.436, 9.65], [5.884, 9.344, 7.468], [2.241, 8.391, 0.94], [2.557, 3.589, 3.938], [3.558, 1.489, 2.535], [9.79, 4.034, 7.208], [5.601, 1.045, 0.891], [8.768, 2.943, 10.603], [0.125, 1.733, 0.59], [8.249, 3.175, 2.203], [4.508, 3.924, 2.256], [3.505, 10.583, 0.536], [7.742, 4.559, 8.726], [10.921, 8.496, 7.855], [6.991, 9.201, 5.134], [8.567, 9.759, 7.704], [9.766, 2.092, 5.4], [0.284, 4.254, 5.011], [8.714, 7.076, 8.088], [4.531, 2.873, 7.027], [8.305, 7.658, 0.753], [6.358, 9.398, 0.483]], "Si": [[3.967, 1.132, 0.993], [9.145, 7.535, 2.126], [8.562, 9.115, 4.729], [4.711, 1.748, 5.895], [2.085, 10.84, 5.306], [6.78, 7.874, 0.228], [10.199, 0.887, 4.422], [1.51, 8.795, 7.452], [5.979, 8.409, 6.143], [0.711, 7.921, 0.679], [3.882, 2.876, 3.316], [1.807, 4.711, 4.843], [9.884, 3.669, 5.665], [9.389, 8.352, 7.402], [1.995, 5.475, 10.592], [6.626, 0.025, 0.173]], "Ta": [[1.442, 2.323, 10.087], [6.956, 6.186, 8.238], [7.931, 4.669, 3.241], [7.032, 10.906, 7.731], [9.03, 3.046, 8.698], [4.612, 5.833, 2.0], [2.885, 7.782, 4.684], [3.535, 4.357, 7.823], [2.142, 9.758, 10.407], [9.299, 1.812, 1.153]]}}, "structure_relaxed_by_dft": {"cubic_cell_side_angstrom": 10.936, "positions_angstrom": {"O": [[3.2, 2.178, 0.068], [5.175, 5.259, 8.165], [2.337, 9.499, 4.306], [8.567, 8.606, 3.228], [0.828, 6.578, 10.838], [4.97, 2.471, 4.492], [6.28, 5.338, 3.262], [1.864, 6.193, 4.184], [1.522, 10.221, 6.704], [8.145, 0.298, 0.686], [9.371, 8.128, 5.747], [10.728, 7.908, 1.974], [0.324, 9.222, 10.662], [9.775, 1.16, 2.89], [8.172, 1.558, 7.845], [4.037, 7.034, 3.227], [0.828, 0.665, 4.584], [2.489, 8.856, 8.755], [8.602, 4.422, 4.941], [9.267, 10.567, 4.899], [2.075, 7.69, 6.402], [4.544, 8.215, 5.489], [2.651, 4.9, 6.242], [1.358, 4.117, 0.007], [5.926, 0.826, 6.429], [10.751, 2.476, 9.013], [6.538, 6.884, 6.504], [6.58, 7.336, 9.674], [6.518, 0.17, 9.488], [3.287, 5.815, 0.731], [2.664, 5.575, 9.127], [5.972, 6.797, 1.107], [9.013, 6.088, 2.544], [3.358, 0.756, 5.571], [2.385, 3.055, 8.601], [1.581, 0.466, 9.734], [5.905, 9.295, 7.488], [2.262, 8.475, 0.983], [2.569, 3.532, 3.996], [3.596, 1.462, 2.522], [9.774, 4.035, 7.201], [5.63, 1.065, 0.858], [8.614, 2.773, 10.528], [0.026, 1.838, 0.594], [8.297, 3.258, 2.158], [4.457, 3.931, 2.288], [3.573, 10.585, 0.459], [7.747, 4.557, 8.727], [10.929, 8.427, 7.866], [7.009, 9.183, 5.176], [8.57, 9.72, 7.682], [9.76, 2.133, 5.352], [0.305, 4.283, 5.009], [8.673, 7.057, 8.06], [4.389, 2.847, 7.001], [8.364, 7.817, 0.7], [6.278, 9.375, 0.465]], "Si": [[3.989, 1.122, 0.969], [9.158, 7.644, 2.095], [8.574, 9.123, 4.75], [4.66, 1.706, 5.905], [2.036, 10.81, 5.291], [6.806, 7.868, 0.241], [10.163, 0.888, 4.413], [1.506, 8.783, 7.455], [5.996, 8.367, 6.166], [0.758, 7.977, 0.694], [3.887, 2.839, 3.329], [1.837, 4.712, 4.834], [9.895, 3.704, 5.664], [9.395, 8.311, 7.382], [2.049, 5.528, 10.623], [6.633, 10.931, 0.18]], "Ta": [[1.432, 2.384, 10.116], [6.932, 6.147, 8.256], [7.975, 4.721, 3.224], [7.037, 10.865, 7.727], [8.999, 2.997, 8.668], [4.657, 5.823, 2.025], [2.909, 7.765, 4.695], [3.501, 4.373, 7.827], [2.164, 9.784, 10.382], [9.222, 1.812, 1.151]]}}, "run_times": ["a learned potential's quench at 7 K/ps in LAMMPS, 4 melts to a run, 4 runs (402 atoms): 2,540 to 2,644 s each on 4 vCPUs (Intel Xeon).", "a learned potential's quench of 6 small cells in LAMMPS (83 atoms): 196 s on 4 vCPUs (AMD EPYC).", "r²SCAN relaxation, 6 runs (83 atoms): 50 to 68 s each on 16 vCPUs (AMD EPYC).", "r²SCAN single point, 6 runs (83 atoms): 6 to 12 s each on 16 vCPUs (AMD EPYC, Intel Xeon).", "HSE06 single point, 6 runs (83 atoms): 17 to 25 s each on 16 vCPUs (AMD EPYC, Intel Xeon)."]}